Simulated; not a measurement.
{"material": "R-3m CaCN₂(01-12) on Pnma YCrO₃(100)", "family": "junctions of semiconductors and insulators", "design": {"substrate": "YCrO3", "film": "CaCN2", "fit": 1}, "method": "One abrupt interface between two stoichiometric slabs in vacuum, at 0 K, with the film strained to the substrate. Indices are on the axes of each space group's standard setting. Each crystal was relaxed beforehand in r²SCAN+rVV10 in VASP. The learned potential PET-MAD ranked its faces and endings, and with D3 chose the arrangement, and but for magnetic metals and some other magnets set the film's thinning and inner displacements and each slab's far face, which DFT holds as they are. r²SCAN+rVV10 in our DFT code (PAW, 480 eV, dipole correction) relaxed up to 6 Å on each side of the interface, and the same atoms of each slab alone, for up to three pairs of endings. The values are those of the pair with the highest work of separation less the cost of its two cuts, which is the potential's less what the bare slabs gain in DFT. Band edges are those of the unstrained bulk crystals in HSE06, plus any spin–orbit shift from r²SCAN in VASP, lined up by the atoms' potentials in each slab's middle, and followed to the interface along any field there.", "check_against_measurements": {"summary": "The valence offsets were compared with published measurements on 103 pairs, whatever face was measured, and the conduction offsets on 40, many of them derived from measured gaps. They were 0.91 and 0.93 eV off (root mean square). Half of the valence offsets were within 0.38 eV, but 19 missed by over 1 eV, and the worst by 3.9 eV. Sorted afterwards, those with a face that is said to be made neutral by a partly filled plane, or with a warning of a field, did no better than predicting no change, and those with a gap of over 6 eV were about 1.2 eV off. The work and the dipole are unchecked. About a fifth of the library was added after this comparison: most of its magnets, ordered alloys and semimetals, every crystal of over 24 atoms, and those with Pr, Nd or a noble gas.", "properties": {"valence offset": {"bar": "missed, with a mean error in a change of 0.92 eV, against a bar of 0.35 and 1.76 for predicting no change", "least_change_taken_as_resolved": "0.95 eV"}, "conduction offset": {"bar": "missed, with a mean error in a change of 0.70 eV, against a bar of 0.35 and 1.42 for predicting no change", "least_change_taken_as_resolved": "0.95 eV"}}}, "known_limit": "Our DFT code often warns that a k-mesh, which is shifted off Γ, lacks the crystal's symmetry. For 107 bulk crystals with that warning, the HSE06 gaps were within 0.1 eV of VASP's. Its effect on the slabs is untested.", "warnings": ["HSE06 can miss a magnet's gap by over 1 eV. It makes those of iron(III)'s and chromium(III)'s oxides too wide, and those of manganese(II)'s compounds too narrow.", "Nothing tests how far the two crystals would react in time, or whether this interface could be grown. Other faces, endings or oxygen contents can give very different values."], "substrate": {"formula": "YCrO3", "space_group": "Pnma", "lattice_lengths_A": [5.527, 7.524, 5.227], "face": "(100)", "cells_in_the_ending": 1, "outer_planes_before_relaxing": "O₂, YO at 0.8 Å, Cr₂O at 1.2 Å, Y at 1.5 Å", "on_the_relaxed_bare_face": "each element's outermost atom lies at a depth of 0.0 Å for O, 0.7 Å for Y and 0.9 Å for Cr", "space_group_note": "The group is that without the spins. The cell was relaxed in a magnetic order of lower symmetry.", "hse06_gap_eV": 4.43, "r2scan_rvv10_gap_without_spin_orbit_coupling_eV": 2.53, "spin_orbit_coupling_included": false, "bare_ionisation_energy_eV": 6.52, "bare_electron_affinity_eV": 2.09}, "film": {"formula": "CaCN2", "space_group": "R-3m", "lattice_lengths_A": [3.667, 3.667, 14.834], "face": "(01-12)", "cells_in_the_ending": 1, "outer_planes_before_relaxing": "N, CaC at 0.5 Å, N at 1.0 Å, N at 2.9 Å", "on_the_relaxed_bare_face": "each element's outermost atom lies at a depth of 0.0 Å for N, 0.4 Å for C and 0.5 Å for Ca", "note": "The lattice lengths are the unstrained crystal's, and the bare levels the strained film's.", "hse06_gap_eV": 4.85, "r2scan_rvv10_gap_without_spin_orbit_coupling_eV": 3.92, "spin_orbit_coupling_included": false, "bare_ionisation_energy_eV": 5.45, "bare_electron_affinity_eV": 0.6}, "fit": "2 cells of CaCN₂(01-12) on 1 of YCrO₃(100), with [01-1-1] along [001], in 39.3 Å² and 126 atoms; the film is strained by +2.6% and −2.8% in the plane and +0.7% along its normal", "values": {"valence_offset_eV": 0.56, "conduction_offset_eV": 0.98, "work_of_separation_J_per_m2": 1.45, "shortest_distance_across_A": 2.27, "interface_dipole_eV": -0.51, "alignment": "staggered (type II), with the lower conduction edge in YCrO₃ and the higher valence edge in CaCN₂"}, "standard_errors": {}, "definitions": {"valence_offset_eV": "The film's valence edge less the substrate's.", "conduction_offset_eV": "The film's conduction edge less the substrate's.", "work_of_separation_J_per_m2": "The energy to part the interface into two relaxed slabs, with the film still strained.", "shortest_distance_across_A": "The shortest distance between an atom of the substrate and one of the film.", "interface_dipole_eV": "How far joining raises the film's levels against the substrate's, from where a common vacuum level puts them."}, "search": ["the learned potential PET-MAD, with D3's dispersion, relaxed 32 placings, and has a work of separation of 1.51 J/m² for this one", "YCrO₃ ends, before relaxing and in one cell of its face, in O₂, YO at 0.8 Å, Cr₂O at 1.2 Å, Y at 1.5 Å", "CaCN₂ ends, before relaxing and in one cell of its face, in N, CaC at 0.5 Å, N at 1.0 Å, N at 2.9 Å", "the potential has no spin, and was given Ga in place of Cr"], "other_endings": [], "bonding": "shortest distance across 2.27 Å (Ca–O, the film's atom first); contacts within 1.17 times their covalent radii and 0.7 Å of both atoms' shortest: Ca–O 5.1 per nm² at 2.27 Å, N–Y 5.1 per nm² at 2.36–2.99 Å", "magnetism": ["bulk YCrO₃ is antiferromagnetic, with 2.8 µB on Cr, which came lowest from 4 collinear starts in VASP's r²SCAN before it was relaxed, by 7 meV for each magnetic atom; longer and non-collinear orders weren't tried, and the real crystal's may differ", "in our DFT code's spheres, which differ from VASP's, its magnetic atoms nearest the interface have 2.2 µB on Cr, against 2.2 µB on Cr at the bare face; inside the slab they have 2.3 µB on Cr", "YCrO₃'s cells are counted as magnetic ones, and its slab's moments needn't cancel", "YCrO₃'s edges leave out spin–orbit coupling", "with spins started as in the bulk, the joined cell has 0.0 µB, and its parts 0.0"], "moments_of_the_structures_atoms_bohr_magnetons": [-0.04, 0.04, -0.0, 0.0, 2.22, -2.22, -0.0, -0.0, -0.01, 0.01, -0.0, 0.0, 0.0, -0.0, -2.31, 2.31, 0.0, -0.0, 0.0, -0.0, -0.01, 0.01, 0.0, -0.0, 2.33, -2.33, 0.0, -0.0, -0.0, 0.0, 0.0, -0.0, 0.0, 0.0, -2.33, 2.33, 0.0, -0.0, 0.0, -0.0, -0.0, 0.0, 0.0, -0.0, 2.33, -2.33, 0.0, 0.0, -0.0, 0.0, -0.0, 0.0, 0.0, 0.0, -2.31, 2.31, 0.0, 0.0, -0.01, 0.01, -0.0, -0.0, 0.0, 0.0, 2.22, -2.22, 0.0, -0.0, -0.03, 0.03, -0.0, 0.0, -0.0, -0.0, 0.0, -0.0, 0.0, 0.0, -0.0, 0.0, 0.0, -0.0, 0.0, 0.0, -0.0, 0.0, 0.0, -0.0, -0.0, 0.0, -0.0, 0.0, -0.0, 0.0, -0.0, -0.0, -0.0, -0.0, -0.0, -0.0, -0.0, 0.0, -0.0, -0.0, 0.0, -0.0, -0.0, 0.0, -0.0, 0.0, -0.0, -0.0, -0.0, 0.0, -0.0, 0.0, 0.0, -0.0, 0.0, 0.0, 0.0, -0.0, 0.0, 0.0, -0.0, 0.0], "structure": {"cell_A": [[5.227, 0.0, 0.0], [0.0, 7.524, 0.0], [0.0, 0.0, 51.84]], "symbols": "O O Y O Cr Cr O Y O O O O Y O Cr Cr O Y O O O O Y O Cr Cr O Y O O O O Y O Cr Cr O Y O O O O Y O Cr Cr O Y O O O O Y O Cr Cr O Y O O O O Y O Cr Cr O Y O O N Ca C N N Ca C N N Ca C N N Ca C N N Ca C N N Ca C N N Ca C N N Ca C N N Ca C N N Ca C N N Ca C N N Ca C N N Ca C N N Ca C N", "substrate_atoms": 70, "positions_from_the_learned_potential_A": [[3.49, 3.61, 6.5], [3.49, 0.15, 6.51], [2.73, 5.64, 7.11], [0.54, 1.88, 7.11], [5.1, 0.13, 7.48], [5.1, 3.64, 7.48], [4.91, 5.64, 7.44], [2.65, 1.88, 7.62], [1.55, 4.16, 8.46], [1.55, 7.13, 8.46], [4.23, 3.37, 9.16], [4.23, 0.38, 9.16], [0.14, 5.64, 9.75], [2.04, 1.88, 9.93], [2.59, 0.02, 10.14], [2.59, 3.74, 10.14], [3.14, 5.64, 10.28], [5.13, 1.88, 10.57], [1.02, 4.18, 11.27], [1.02, 7.11, 11.27], [3.62, 3.35, 11.84], [3.62, 0.41, 11.84], [2.52, 5.64, 12.56], [0.56, 1.88, 12.74], [0.0, 0.0, 12.93], [0.0, 3.76, 12.93], [4.67, 5.64, 13.13], [2.71, 1.88, 13.31], [1.61, 4.17, 14.03], [1.61, 7.12, 14.03], [4.22, 3.35, 14.6], [4.22, 0.41, 14.6], [0.1, 5.64, 15.32], [2.06, 1.88, 15.5], [2.61, 0.0, 15.7], [2.61, 3.76, 15.7], [3.17, 5.64, 15.89], [5.13, 1.88, 16.08], [1.01, 4.17, 16.79], [1.01, 7.12, 16.79], [3.62, 3.35, 17.37], [3.62, 0.41, 17.37], [2.52, 5.64, 18.08], [0.56, 1.88, 18.27], [0.0, 0.0, 18.46], [0.0, 3.76, 18.46], [4.67, 5.64, 18.66], [2.71, 1.88, 18.84], [1.61, 4.17, 19.56], [1.61, 7.12, 19.56], [4.2, 3.36, 20.13], [4.2, 0.4, 20.13], [0.09, 5.64, 20.84], [2.11, 1.88, 21.09], [2.63, 7.49, 21.26], [2.63, 3.8, 21.26], [3.17, 5.64, 21.52], [5.12, 1.88, 21.6], [0.98, 4.11, 22.2], [0.98, 7.18, 22.21], [3.63, 3.39, 22.98], [3.63, 0.38, 22.98], [2.62, 5.65, 23.92], [0.36, 1.88, 23.86], [0.1, 7.43, 23.85], [0.1, 3.86, 23.85], [4.76, 5.64, 24.15], [2.55, 1.88, 24.32], [1.62, 3.92, 24.95], [1.61, 7.37, 24.95], [3.92, 5.73, 45.34], [0.1, 3.85, 44.83], [2.78, 5.74, 44.9], [1.63, 5.74, 44.44], [5.02, 3.86, 42.46], [1.3, 5.74, 41.97], [3.92, 3.86, 41.93], [2.81, 0.09, 41.4], [0.87, 5.78, 39.54], [2.39, 3.81, 38.99], [5.0, 5.7, 38.99], [3.91, 5.61, 38.45], [2.08, 3.9, 36.6], [3.6, 5.69, 36.05], [0.99, 3.82, 36.05], [5.12, 7.49, 35.51], [3.3, 5.78, 33.66], [4.82, 3.81, 33.11], [2.2, 5.7, 33.11], [1.11, 5.61, 32.57], [4.4, 3.76, 30.69], [0.68, 5.65, 30.16], [3.29, 3.76, 30.16], [2.19, 0.02, 29.62], [0.27, 5.65, 27.75], [1.81, 3.84, 27.21], [4.4, 5.65, 27.2], [3.3, 5.65, 26.67], [3.92, 1.97, 45.34], [0.1, 0.09, 44.83], [2.78, 1.97, 44.9], [1.63, 1.97, 44.44], [5.02, 0.09, 42.46], [1.3, 1.98, 41.97], [3.92, 0.1, 41.93], [2.81, 3.85, 41.4], [0.87, 2.02, 39.54], [2.39, 0.05, 38.99], [5.0, 1.94, 38.99], [3.91, 1.85, 38.45], [2.08, 0.14, 36.6], [3.6, 1.93, 36.05], [0.99, 0.05, 36.05], [5.12, 3.73, 35.51], [3.3, 2.02, 33.66], [4.82, 0.05, 33.11], [2.2, 1.94, 33.11], [1.11, 1.85, 32.57], [4.4, 0.02, 30.69], [0.68, 1.89, 30.15], [3.29, 0.02, 30.16], [2.19, 3.76, 29.62], [0.27, 1.88, 27.65], [1.81, 7.45, 27.21], [4.43, 1.89, 27.08], [3.34, 1.89, 26.51]], "relaxed_positions_A": [[3.49, 3.61, 6.5], [3.49, 0.15, 6.51], [2.73, 5.64, 7.11], [0.54, 1.88, 7.11], [5.1, 0.13, 7.48], [5.1, 3.64, 7.48], [4.91, 5.64, 7.44], [2.65, 1.88, 7.62], [1.55, 4.16, 8.46], [1.55, 7.13, 8.46], [4.23, 3.37, 9.16], [4.23, 0.38, 9.16], [0.14, 5.64, 9.75], [2.04, 1.88, 9.93], [2.59, 0.02, 10.14], [2.59, 3.74, 10.14], [3.14, 5.64, 10.28], [5.13, 1.88, 10.57], [1.02, 4.18, 11.27], [1.02, 7.11, 11.27], [3.62, 3.35, 11.84], [3.62, 0.41, 11.84], [2.52, 5.64, 12.56], [0.56, 1.88, 12.74], [0.0, 0.0, 12.93], [0.0, 3.76, 12.93], [4.67, 5.64, 13.13], [2.71, 1.88, 13.31], [1.61, 4.17, 14.03], [1.61, 7.12, 14.03], [4.22, 3.35, 14.6], [4.22, 0.41, 14.6], [0.1, 5.64, 15.32], [2.06, 1.88, 15.5], [2.61, 0.0, 15.7], [2.61, 3.76, 15.7], [3.17, 5.64, 15.89], [5.13, 1.88, 16.08], [1.01, 4.17, 16.79], [1.01, 7.12, 16.79], [3.62, 3.35, 17.37], [3.62, 0.41, 17.37], [2.52, 5.64, 18.08], [0.56, 1.88, 18.27], [0.0, 0.0, 18.46], [0.0, 3.76, 18.46], [4.67, 5.64, 18.66], [2.71, 1.88, 18.84], [1.61, 4.17, 19.56], [1.61, 7.12, 19.56], [4.2, 3.37, 20.12], [4.2, 0.39, 20.12], [0.05, 5.64, 20.84], [2.07, 1.88, 21.07], [2.61, 7.51, 21.24], [2.61, 3.78, 21.24], [3.13, 5.64, 21.49], [5.1, 1.88, 21.59], [0.95, 4.1, 22.24], [0.95, 7.18, 22.24], [3.62, 3.38, 22.9], [3.61, 0.38, 22.9], [2.61, 5.64, 23.82], [0.36, 1.88, 23.84], [0.09, 7.46, 23.87], [0.08, 3.83, 23.87], [4.79, 5.64, 24.09], [2.54, 1.88, 24.25], [1.67, 3.92, 24.92], [1.67, 7.36, 24.92], [3.92, 5.73, 45.3], [0.1, 3.85, 44.79], [2.79, 5.73, 44.86], [1.64, 5.73, 44.4], [5.03, 3.85, 42.42], [1.31, 5.73, 41.93], [3.92, 3.85, 41.89], [2.82, 0.09, 41.36], [0.87, 5.78, 39.5], [2.39, 3.81, 38.95], [5.01, 5.69, 38.95], [3.91, 5.6, 38.41], [2.09, 3.9, 36.56], [3.61, 5.69, 36.01], [0.99, 3.81, 36.01], [5.13, 7.48, 35.47], [3.3, 5.78, 33.62], [4.82, 3.81, 33.07], [2.21, 5.69, 33.07], [1.12, 5.6, 32.53], [4.41, 3.77, 30.67], [0.7, 5.65, 30.13], [3.31, 3.76, 30.14], [2.2, 0.03, 29.6], [0.34, 5.65, 27.75], [1.86, 3.84, 27.18], [4.45, 5.65, 27.24], [3.34, 5.65, 26.72], [3.92, 1.97, 45.3], [0.1, 0.09, 44.79], [2.79, 1.97, 44.86], [1.64, 1.97, 44.4], [5.03, 0.09, 42.42], [1.31, 1.97, 41.93], [3.92, 0.09, 41.89], [2.82, 3.85, 41.36], [0.87, 2.02, 39.5], [2.39, 0.05, 38.95], [5.01, 1.93, 38.95], [3.91, 1.84, 38.41], [2.09, 0.13, 36.56], [3.61, 1.93, 36.01], [0.99, 0.05, 36.01], [5.13, 3.72, 35.47], [3.3, 2.02, 33.62], [4.82, 0.05, 33.07], [2.21, 1.93, 33.07], [1.12, 1.84, 32.53], [4.41, 0.01, 30.67], [0.69, 1.89, 30.11], [3.31, 0.02, 30.14], [2.21, 3.74, 29.6], [0.31, 1.88, 27.64], [1.86, 7.46, 27.18], [4.46, 1.88, 27.05], [3.38, 1.88, 26.46]], "largest_force_eV_per_A": 0.056}, "run_times": ["structure search with the learned potential PET-MAD and D3 (126 atoms): 242 s on 16 vCPUs (AMD EPYC).", "r²SCAN+rVV10 potentials and edges of a bulk crystal in our DFT code, 2 runs (4 to 20 atoms): 5 to 12 s each on 16 vCPUs (AMD EPYC).", "HSE06 band edges of a bulk crystal in our DFT code, 2 runs (4 to 20 atoms): 8 to 19 s each on 16 vCPUs (AMD EPYC, Intel Xeon).", "r²SCAN+rVV10 relaxation of a slab in our DFT code, 3 runs (56 to 126 atoms): 72 to 646 s each on 16 vCPUs (AMD EPYC, Intel Xeon).", "r²SCAN+rVV10 single point of a slab in our DFT code, 3 runs (56 to 126 atoms): 32 to 386 s each on 16 vCPUs (AMD EPYC, Intel Xeon)."]}